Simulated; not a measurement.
{"property": "how strain changes a point defect's energies", "host": "wurtzite GaN", "formula": "GaN", "defect": "Ca on a site of Ga", "symbol": "Ca_Ga", "method": "Plane-wave PAW DFT, in a supercell of 300 sites with one k-point at Γ, Gaussian smearing of 0.01 eV and no symmetry, at 0 K and without vibrations, dispersion or spin–orbit coupling. Each charge starts from its own lowest site, structure and spin, which a search of many sites, rebonded shapes and random moves had found in r²SCAN and HSE06, without strain and with an older build. HSE06 relaxed the atoms to 0.005 eV/Å without strain, and to 0.01 at each strain of the series. DD-r²SCAN, r²SCAN and HSEsol each moved the atoms again, without strain. Each method has its own lattice and elastic constants, and its cutoff's middle is 510 eV in HSE06, 570 eV in DD-r²SCAN, 570 eV in r²SCAN and 570 eV in HSEsol. DD-r²SCAN is a dielectric-dependent global hybrid on r²SCAN, whose 18.4% of exact exchange is the inverse of r²SCAN's optical permittivity. G₀W₀ gives only the slope of the host's gap, on r²SCAN's orbitals and lattice and among 6×6×2 k-points, and warned that its gap or screening isn't converged. Each relaxed cell was searched for lower electronic states, with an open shell's net spin held. A strained one starts from the unstrained structure and magnetic order, so another form may come lower under strain. Dipoles come from the stress less the perfect supercell's, averaged over the defect's own symmetry. Charged formation energies have Kumagai and Oba's correction, with r²SCAN's static permittivity and its slope in the strain. Their dipoles take the band edge's own slope, in place of the program's estimated offset.", "known_error": "Against measurements, and as a share of their mean size, HSE06 missed the volumes of 12 dopants in Si, Ge, GaAs and diamond by 20% on average, the pressure shifts of 16 levels in Si, Ge, GaAs and InP by 19%, and the traceless dipoles of 6 defects in Si and diamond by 26%, with every clear sign right. Most of those levels' shifts are largely the band's own. No other host was checked, and so no oxide or nitride.", "definitions": "Strain and stress are positive in tension. The conventional cell's a lies along x and its b in the plane of x and y, and tensors are listed as xx, yy, zz, yz, xz and xy. The elastic dipole is minus the formation energy's slope in the strain, with the atoms' chemical potentials fixed. The relaxation volume is that energy's slope in the pressure, where 1 Å³ is 6.24 meV/GPa. It's the crystal's change of volume at a fixed number of sites. An atom's listed neighbours are only its nearest, and may leave out bonds that are over about a tenth longer. A charged defect's values depend on where its electrons go, and have the Fermi level tied to the valence band's top unless they name the conduction band. Where a strain splits either edge, dipoles and slopes take its mean, while the series takes the highest valence state and the lowest conduction one. Under biaxial strain the crystal is a film on the named plane with a free face, and under uniaxial stress a bar along the named direction with free sides, both by linear elasticity. Slopes are for the printed orientation under each equivalent plane or direction. The series takes at each sign the one that lowers the energy most, as if the defect could turn. Each charge is oriented and turned by itself, so the difference of two charges' printed slopes needn't be a level's. The values hold only for the printed form and its copies under the host's symmetry. Any form on an unlike site or along an unlike bond (basal instead of along c, or the reverse) wasn't strained, though it can lie close in energy and have slopes of the other sign.", "notes": ["r²SCAN has no value for the charge +1, since its spin was shared out differently.", "r²SCAN has no value for the charge 0, since its spin was shared out differently."], "host_crystal": {"space_group": "P6_3mc", "a_b_c_Å": {"HSE06": [3.185, 3.185, 5.178], "DD-r²SCAN": [3.171, 3.171, 5.157], "r²SCAN": [3.184, 3.184, 5.184], "HSEsol": [3.162, 3.162, 5.143]}, "volume_per_atom_Å3": {"HSE06": 11.37, "DD-r²SCAN": 11.23, "r²SCAN": 11.38, "HSEsol": 11.13}, "bulk_modulus_GPa": {"HSE06": 199, "DD-r²SCAN": 209, "r²SCAN": 196, "HSEsol": 210}, "elastic_constants_in_HSE06_GPa": {"C11": 368, "C12": 134, "C13": 96, "C33": 402, "C44": 101, "C66": 117}, "band_gap_eV": {"HSE06": 3.22, "DD-r²SCAN": 3.81, "r²SCAN": 2.37, "HSEsol": 3.33}, "gap_under_pressure_meV_per_GPa": {"HSE06": 38.6, "DD-r²SCAN": 37.6, "r²SCAN": 35.7, "HSEsol": 36.7, "G₀W₀": 46.2}, "dipole_to_add_per_unit_charge_for_the_conduction_band_in_HSE06_eV": [5.9, 5.9, 11.2, 0.0, 0.0, 0.0]}, "states": [{"charge": 1, "net_spin_μB": 2, "structure_in_HSE06": {"point_group_within_0.04_Å": "m", "in_words": "One Ca has 4 N at 2.19 to 2.26 Å and 1 Ga at 3.15 Å, and lies 0.16 Å from a site of Ga, which in the perfect crystal has 4 neighbours at a mean 1.95 Å. The host's other largest moves are N by 0.39 Å and N by 0.39 Å. The largest moments, in μB, are 0.64 on N, 0.64 on N and 0.13 on Ca.", "nearest_atoms_Å": ["Ca 0.00 0.00 0.00", "N 1.83 -1.06 -0.55", "N 0.05 -0.03 2.23", "N -1.86 -1.13 -0.60", "N 0.05 2.18 -0.60", "Ga 1.72 -0.99 -2.45"]}, "Bader_charges_and_volumes_in_HSE06": "Ca +1.48 e and 11.7 Å³; the perfect host's Ga +1.69 e and 9.1 Å³; the perfect host's N -1.69 e and 13.7 Å³", "elastic_dipole_eV": {"HSE06": [16.8, 16.7, 11.9, -0.1, 0.2, -0.1], "DD-r²SCAN": [17.7, 17.6, 12.5, -0.2, 0.3, -0.1], "HSEsol": [16.9, 16.9, 11.7, -0.1, 0.2, 0.0]}, "relaxation_volume_Å3": {"HSE06": 12.2, "DD-r²SCAN": 12.2, "HSEsol": 11.6}, "relaxation_volume_with_the_Fermi_level_at_the_conduction_band_Å3": {"HSE06": 18.4, "DD-r²SCAN": 18.2, "HSEsol": 17.4}, "slopes_of_the_formation_energy": {"meV_per_%_of_biaxial_strain": {"(0 0 1)": {"HSE06": -278, "DD-r²SCAN": -293, "HSEsol": -280}}, "meV_per_%_of_strain_under_uniaxial_stress": {"[1 0 0], [0 1 0]": {"HSE06": -95, "DD-r²SCAN": -99, "HSEsol": -93}, "[1 1 0]": {"HSE06": -93, "DD-r²SCAN": -97, "HSEsol": -94}}}}, {"charge": 0, "net_spin_μB": 1, "structure_in_HSE06": {"point_group_within_0.04_Å": "m", "in_words": "One Ca has 4 N at 2.20 to 2.26 Å and 3 Ga at 3.17 to 3.18 Å, and lies on a site of Ga, which in the perfect crystal has 4 neighbours at a mean 1.95 Å. The host's other largest moves are N by 0.43 Å. The largest moments, in μB, are 0.66 on N.", "nearest_atoms_Å": ["Ca 0.00 0.00 0.00", "N 0.07 2.12 -0.61", "N 1.87 -0.99 -0.61", "N 0.07 0.04 2.24", "N -1.87 -1.08 -0.67", "Ga 0.08 1.95 -2.50", "Ga 1.72 -0.91 -2.50", "Ga -1.56 -0.90 -2.61"]}, "Bader_charges_and_volumes_in_HSE06": "Ca +1.47 e and 11.6 Å³", "elastic_dipole_eV": {"HSE06": [14.9, 15.1, 12.3, 0.3, 0.5, -0.2], "DD-r²SCAN": [15.7, 15.8, 12.7, 0.3, 0.5, -0.1], "HSEsol": [15.1, 15.3, 12.2, 0.3, 0.6, -0.1]}, "relaxation_volume_Å3": {"HSE06": 11.4, "DD-r²SCAN": 11.3, "HSEsol": 10.8}, "slopes_of_the_formation_energy": {"meV_per_%_of_biaxial_strain": {"(0 0 1)": {"HSE06": -242, "DD-r²SCAN": -253, "HSEsol": -243}}, "meV_per_%_of_strain_under_uniaxial_stress": {"[1 0 0], [1 1 0]": {"HSE06": -80, "DD-r²SCAN": -84, "HSEsol": -80}, "[0 1 0]": {"HSE06": -85, "DD-r²SCAN": -87, "HSEsol": -84}}}}, {"charge": -1, "net_spin_μB": 0, "structure_in_HSE06": {"point_group_within_0.1_Å": "3m", "in_words": "One Ca has 4 N at 2.21 to 2.24 Å and 3 Ga at 3.18 Å, and lies on a site of Ga, which in the perfect crystal has 4 neighbours at a mean 1.95 Å.", "nearest_atoms_Å": ["Ca 0.00 0.00 0.00", "N -1.83 -1.05 -0.67", "N 0.00 2.11 -0.67", "N 1.83 -1.06 -0.67", "N 0.00 0.00 2.24", "Ga -1.64 -0.95 -2.55", "Ga 0.00 1.89 -2.55", "Ga 1.64 -0.95 -2.55"]}, "Bader_charges_and_volumes_in_HSE06": "Ca +1.46 e and 11.4 Å³", "elastic_dipole_eV": {"HSE06": [14.3, 14.3, 13.4, 0.0, 0.0, 0.0], "DD-r²SCAN": [14.9, 14.9, 13.9, 0.0, 0.0, 0.0], "r²SCAN": [13.7, 13.7, 13.0, 0.0, 0.0, 0.0], "HSEsol": [14.4, 14.4, 13.6, 0.0, 0.0, 0.0]}, "relaxation_volume_Å3": {"HSE06": 11.2, "DD-r²SCAN": 11.1, "r²SCAN": 11.0, "HSEsol": 10.8}, "relaxation_volume_with_the_Fermi_level_at_the_conduction_band_Å3": {"HSE06": 5.1, "DD-r²SCAN": 5.1, "r²SCAN": 5.3, "HSEsol": 4.9}, "slopes_of_the_formation_energy": {"meV_per_%_of_biaxial_strain": {"(0 0 1)": {"HSE06": -221, "DD-r²SCAN": -230, "r²SCAN": -213, "HSEsol": -221}}, "meV_per_%_of_strain_under_uniaxial_stress": {"[1 0 0], [1 1 0], [0 1 0]": {"HSE06": -75, "DD-r²SCAN": -77, "r²SCAN": -72, "HSEsol": -74}}}}], "levels": [{"transition": "(+1/0)", "notes": ["In HSEsol it lies outside the gap."], "above_the_valence_band_eV": {"HSE06": 0.05, "DD-r²SCAN": 0.31, "HSEsol": 0.0}, "growth_of_its_distance_from_the_valence_band_meV_per_GPa": {"HSE06": -5, "DD-r²SCAN": -6, "HSEsol": -5}, "growth_of_its_distance_from_the_conduction_band_meV_per_GPa": {"HSE06": 44, "DD-r²SCAN": 43, "HSEsol": 41}}, {"transition": "(0/-1)", "above_the_valence_band_eV": {"HSE06": 0.51, "DD-r²SCAN": 0.8, "HSEsol": 0.47}, "growth_of_its_distance_from_the_valence_band_meV_per_GPa": {"HSE06": -1, "DD-r²SCAN": -1, "HSEsol": 0}, "growth_of_its_distance_from_the_conduction_band_meV_per_GPa": {"HSE06": 39, "DD-r²SCAN": 39, "HSEsol": 37}}], "agreement_of_the_methods": "Each of the defect's volumes and slopes has 3 to 4 methods. Of the 16 that aren't close to zero, they agree on every sign, and their range is a median 5% of the largest size. They agree on the order of the charges' volumes.", "series_in_HSE06": {"hydrostatic_pressure": {"volume_change_%": [-1.5, 0.0, 1.5], "pressure_GPa": [3.09, 0.0, -2.88], "band_gap_eV": [3.341, 3.225, 3.11], "charge_+1": {"change_in_formation_energy_meV": [227, 0, -225], "the_same_at_the_conduction_band_meV": [343, 0, -340], "mean_distance_from_Ca_to_its_4_nearest_N_Å": [2.224, 2.237, 2.249]}, "charge_0": {"change_in_formation_energy_meV": [213, 0, -210], "mean_distance_from_Ca_to_its_4_nearest_N_Å": [2.213, 2.226, 2.238]}, "charge_-1": {"change_in_formation_energy_meV": [211, 0, -208], "mean_distance_from_Ca_to_its_4_nearest_N_Å": [2.21, 2.222, 2.234]}, "(+1/0)_above_the_valence_band_eV": [0.033, 0.047, 0.062], "(0/-1)_above_the_valence_band_eV": [0.513, 0.515, 0.517]}, "biaxial_strain_on_(0 0 1)": {"strain_%": [-2.0, -1.0, 0.0, 1.0, 2.0], "stress_GPa": [-9.77, -4.71, 0.0, 4.37, 8.4], "volume_change_per_unit_strain": 1.52, "band_gap_eV": [3.321, 3.282, 3.225, 3.094, 2.944], "rise_of_the_valence_top_beyond_its_mean_slope_meV": [15, 4, 0, 62, 137], "charge_+1": {"change_in_formation_energy_meV": [535, 273, 0, -222, -444], "the_same_at_the_conduction_band_meV": [631, 330, 0, -353, -725], "mean_distance_from_Ca_to_its_4_nearest_N_Å": [2.208, 2.222, 2.237, 2.252, 2.269]}, "charge_0": {"change_in_formation_energy_meV": [458, 236, 0, -246, -500], "mean_distance_from_Ca_to_its_4_nearest_N_Å": [2.199, 2.211, 2.226, 2.241, 2.256]}, "charge_-1": {"change_in_formation_energy_meV": [409, 213, 0, -286, -590], "mean_distance_from_Ca_to_its_4_nearest_N_Å": [2.196, 2.209, 2.222, 2.236, 2.25]}, "(+1/0)_above_the_valence_band_eV": [-0.029, 0.01, 0.047, 0.024, -0.009], "notes": ["At -2% and +2%, (+1/0) lies in the valence band, so the charge +1 isn't stable in the gap there, though the supercell holds it."], "(0/-1)_above_the_valence_band_eV": [0.465, 0.492, 0.515, 0.475, 0.425]}, "uniaxial_stress_along_[1 0 0]_unless_another_is_named": {"strain_%": [-1.0, 0.0, 1.0], "stress_GPa": [-3.15, 0.0, 3.02], "volume_change_per_unit_strain": 0.52, "band_gap_eV": [3.206, 3.225, 3.166], "rise_of_the_valence_top_beyond_its_mean_slope_meV": [39, 0, 36], "charge_+1": {"direction": ["[1 1 0]", null, "[1 0 0]"], "change_in_formation_energy_meV": [125, 0, -66], "the_same_at_the_conduction_band_meV": [106, 0, -125], "mean_distance_from_Ca_to_its_4_nearest_N_Å": [2.231, 2.237, 2.242]}, "charge_0": {"direction": ["[1 0 0]", null, "[0 1 0]"], "change_in_formation_energy_meV": [75, 0, -89], "mean_distance_from_Ca_to_its_4_nearest_N_Å": [2.221, 2.226, 2.23]}, "charge_-1": {"change_in_formation_energy_meV": [34, 0, -113], "mean_distance_from_Ca_to_its_4_nearest_N_Å": [2.217, 2.222, 2.227]}, "(+1/0)_above_the_valence_band_eV": [-0.002, 0.047, 0.025], "notes": ["At -1%, (+1/0) lies in the valence band, so the charge +1 isn't stable in the gap there, though the supercell holds it."], "(0/-1)_above_the_valence_band_eV": [0.473, 0.515, 0.491]}}, "run_times": ["HSE06 relaxation and search for lower states of the perfect supercell, in the DFT code (300 atoms): 44 s on one H100.", "HSE06 relaxation and search for lower states, in the DFT code, 3 runs (300 atoms): 43 to 52 s each on one H200.", "HSE06 relaxations and searches for lower states under strain of the perfect supercell, in the DFT code, 5 runs (300 atoms): 83 to 145 s each on one H200.", "HSE06 relaxations and searches for lower states under strain, in the DFT code, 3 runs (300 atoms): 302 to 339 s each on one H200.", "DD-r²SCAN relaxation and search for lower states of the perfect supercell, in the DFT code (300 atoms): 58 s on one H200.", "DD-r²SCAN relaxation and search for lower states, in the DFT code, 3 runs (300 atoms): 57 to 68 s each on one H200.", "r²SCAN relaxation and search for lower states of the perfect supercell, in the DFT code (300 atoms): 103 s on 32 vCPUs (AMD EPYC).", "r²SCAN relaxation and search for lower states, in the DFT code, 3 runs (300 atoms): 83 to 312 s each on 32 vCPUs (AMD EPYC, Intel Xeon).", "HSEsol relaxation and search for lower states of the perfect supercell, in the DFT code (300 atoms): 53 s on one H200.", "HSEsol relaxation and search for lower states, in the DFT code, 3 runs (300 atoms): 57 to 72 s each on one H200."]}